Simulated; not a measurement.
{"material": "amorphous Si₇₅Al₂₅ oxide", "family": "silicate, aluminate and oxynitride glasses", "design": {"Al": 25, "Mg": 0, "Sr": 0, "La": 0, "Y": 0, "Sc": 0, "Ta": 0, "Ti": 0, "nitrogen": 0}, "nominal_atomic_percent": {"Si": 26.09, "Al": 8.7, "O": 65.22}, "method": "One small cell of this glass, which a learned potential quenched from the melt. r²SCAN in the DFT code relaxed the atoms without spin, in a cell whose volume the potential had set, and HSE06 was run on the result. A gap lies between a cell's highest filled and lowest empty levels at Γ, so tail and defect states count. The formation energy is from the elements' crystals and O₂ and N₂ molecules, with no correction. The quench is many orders of magnitude faster than any real melt's, and the glass has no hydrogen or pores, so a deposited film may be denser or lighter. This composition may crystallise or unmix when it is really melted.", "check_against_measurements": "None of these values has been checked against measurements.", "atoms_in_the_cell": {"Al": 6, "O": 51, "Si": 21}, "shows_crystalline_order": false, "formation_energy_ev_per_atom": -2.927, "r2scan_gap_ev": 5.309, "hse06_gap_ev": 6.435, "relaxation": {"converged": true, "steps": 7, "energy_change_ev": -0.07, "largest_force_left_ev_per_angstrom": 0.013}, "structure_from_the_learned_potential": {"cubic_cell_side_angstrom": 10.465, "positions_angstrom": {"Al": [[2.171, 0.987, 2.657], [6.767, 0.258, 7.031], [1.184, 2.671, 4.607], [7.513, 6.095, 3.142], [6.817, 7.127, 0.37], [6.191, 10.256, 10.07]], "O": [[0.463, 10.301, 6.015], [0.594, 6.076, 4.418], [6.843, 4.393, 2.558], [6.534, 2.084, 2.218], [1.448, 0.433, 9.205], [6.186, 9.496, 8.403], [4.887, 3.417, 0.555], [6.26, 1.935, 7.195], [3.704, 7.791, 1.739], [5.779, 7.054, 9.503], [7.576, 5.776, 4.833], [8.178, 6.104, 0.289], [9.468, 4.655, 9.04], [10.039, 9.409, 10.011], [2.028, 8.657, 0.061], [7.499, 3.619, 0.111], [0.939, 2.397, 2.804], [6.015, 9.803, 5.771], [1.172, 7.238, 2.124], [2.251, 1.134, 4.491], [8.447, 3.466, 7.04], [6.222, 6.902, 2.096], [2.25, 6.609, 6.356], [1.469, 8.481, 8.081], [5.485, 7.178, 5.035], [0.192, 4.98, 6.797], [10.228, 2.207, 5.474], [4.926, 0.918, 10.152], [1.995, 4.077, 5.168], [8.964, 0.281, 4.228], [9.135, 6.367, 2.656], [9.953, 1.262, 1.012], [8.774, 9.527, 1.876], [4.117, 7.892, 7.698], [2.918, 2.532, 9.414], [2.455, 1.321, 7.018], [6.983, 2.834, 4.879], [2.806, 9.281, 5.954], [1.968, 9.77, 2.437], [6.07, 4.642, 6.537], [3.187, 1.69, 1.505], [6.049, 8.887, 0.767], [10.14, 8.453, 3.879], [6.731, 7.156, 7.161], [7.546, 8.474, 3.988], [0.485, 2.71, 8.179], [9.929, 3.966, 1.004], [8.487, 0.411, 6.795], [8.919, 2.8, 3.061], [5.182, 9.156, 3.344], [7.803, 0.333, 10.244]], "Si": [[6.044, 8.695, 4.651], [2.023, 0.229, 5.881], [1.102, 9.346, 9.42], [2.185, 8.401, 1.642], [7.363, 2.946, 3.359], [5.664, 7.9, 8.156], [3.947, 2.084, 0.161], [10.032, 2.62, 1.895], [6.347, 3.377, 1.19], [1.299, 5.442, 5.704], [5.198, 8.243, 2.035], [2.642, 8.035, 7.026], [9.882, 3.878, 7.692], [9.142, 10.378, 0.524], [6.932, 3.219, 6.493], [1.818, 1.807, 8.453], [9.593, 0.727, 5.689], [6.456, 6.123, 5.919], [8.792, 4.649, 0.012], [8.86, 9.327, 3.483], [0.016, 6.986, 3.244]]}}, "structure_relaxed_by_dft": {"cubic_cell_side_angstrom": 10.465, "positions_angstrom": {"Al": [[2.17, 0.977, 2.672], [6.752, 0.293, 7.003], [1.205, 2.687, 4.639], [7.518, 6.044, 3.077], [6.8, 7.105, 0.345], [6.191, 10.25, 10.061]], "O": [[0.451, 10.284, 6.016], [0.602, 6.058, 4.416], [6.852, 4.354, 2.537], [6.574, 2.044, 2.241], [1.422, 0.466, 9.243], [6.207, 9.518, 8.385], [4.908, 3.38, 0.566], [6.243, 1.969, 7.201], [3.701, 7.814, 1.744], [5.826, 7.05, 9.434], [7.562, 5.769, 4.778], [8.123, 6.031, 0.332], [9.458, 4.662, 9.053], [10.039, 9.416, 10.036], [2.037, 8.681, 0.069], [7.525, 3.528, 0.111], [0.953, 2.41, 2.824], [5.984, 9.815, 5.763], [1.169, 7.231, 2.124], [2.251, 1.142, 4.505], [8.445, 3.473, 7.056], [6.216, 6.901, 2.075], [2.24, 6.619, 6.379], [1.481, 8.522, 8.088], [5.466, 7.183, 4.99], [0.164, 5.009, 6.802], [10.241, 2.204, 5.475], [4.917, 0.901, 10.141], [2.008, 4.087, 5.218], [8.99, 0.281, 4.215], [9.145, 6.361, 2.654], [9.932, 1.259, 1.06], [8.762, 9.505, 1.881], [4.131, 7.918, 7.673], [2.922, 2.537, 9.408], [2.432, 1.302, 7.032], [6.988, 2.832, 4.89], [2.801, 9.275, 5.94], [1.933, 9.766, 2.455], [6.085, 4.678, 6.538], [3.178, 1.662, 1.494], [6.046, 8.867, 0.747], [10.139, 8.439, 3.886], [6.745, 7.207, 7.079], [7.544, 8.498, 4.017], [0.496, 2.736, 8.165], [9.94, 3.955, 1.018], [8.469, 0.447, 6.769], [8.937, 2.83, 3.092], [5.195, 9.182, 3.328], [7.799, 0.333, 10.26]], "Si": [[6.033, 8.705, 4.648], [2.01, 0.218, 5.889], [1.098, 9.367, 9.432], [2.173, 8.402, 1.647], [7.375, 2.927, 3.376], [5.691, 7.92, 8.104], [3.938, 2.077, 0.152], [10.04, 2.621, 1.929], [6.367, 3.31, 1.198], [1.295, 5.449, 5.728], [5.198, 8.252, 2.031], [2.643, 8.048, 7.031], [9.883, 3.895, 7.697], [9.136, 10.377, 0.547], [6.93, 3.246, 6.504], [1.809, 1.817, 8.457], [9.599, 0.727, 5.682], [6.456, 6.141, 5.869], [8.788, 4.596, 0.023], [8.858, 9.317, 3.492], [0.023, 6.983, 3.252]]}}, "run_times": ["a learned potential's quench at 7 K/ps in LAMMPS, 4 melts to a run, 4 runs (397 to 402 atoms): 4,032 to 4,140 s each on 4 vCPUs (AMD EPYC).", "a learned potential's quench of 6 small cells in LAMMPS (78 atoms): 218 s on 4 vCPUs (AMD EPYC).", "r²SCAN relaxation, 6 runs (78 to 83 atoms): 25 to 63 s each on 16 vCPUs (AMD EPYC, Intel Xeon).", "r²SCAN single point, 6 runs (78 to 83 atoms): 6 to 11 s each on 16 vCPUs (AMD EPYC, Intel Xeon).", "HSE06 single point, 6 runs (78 to 83 atoms): 12 to 31 s each on 16 vCPUs (AMD EPYC, Intel Xeon)."]}